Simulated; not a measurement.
{"material": "amorphous Si₇₇Sr₁₄Mg₉ oxynitride with 14% N", "family": "silicate, aluminate and oxynitride glasses", "design": {"Al": 0, "Mg": 9, "Sr": 14, "La": 0, "Y": 0, "Sc": 0, "Ta": 0, "Ti": 0, "nitrogen": 14}, "nominal_atomic_percent": {"Si": 29.01, "Sr": 5.28, "Mg": 3.39, "O": 53.6, "N": 8.72}, "method": "One small cell of this glass, which a learned potential quenched from the melt. r²SCAN in the DFT code relaxed the atoms without spin, in a cell whose volume the potential had set, and HSE06 was run on the result. A gap lies between a cell's highest filled and lowest empty levels at Γ, so tail and defect states count. The formation energy is from the elements' crystals and O₂ and N₂ molecules, with no correction. The quench is many orders of magnitude faster than any real melt's, and the glass has no hydrogen or pores, so a deposited film may be denser or lighter. This composition may crystallise, unmix or lose nitrogen when it is really melted.", "check_against_measurements": "None of these values has been checked against measurements.", "atoms_in_the_cell": {"Mg": 2, "N": 8, "O": 43, "Si": 24, "Sr": 5}, "shows_crystalline_order": false, "formation_energy_ev_per_atom": -2.654, "r2scan_gap_ev": 3.368, "hse06_gap_ev": 4.256, "relaxation": {"converged": true, "steps": 7, "energy_change_ev": -0.095, "largest_force_left_ev_per_angstrom": 0.036}, "structure_from_the_learned_potential": {"cubic_cell_side_angstrom": 10.5, "positions_angstrom": {"Mg": [[1.583, 9.192, 3.396], [2.345, 9.232, 10.44]], "N": [[6.787, 9.021, 8.486], [3.444, 1.727, 2.739], [9.324, 8.534, 7.276], [8.051, 6.516, 8.806], [8.571, 0.676, 8.229], [8.048, 8.997, 2.307], [0.098, 7.797, 2.483], [8.027, 1.371, 4.306]], "O": [[8.951, 9.228, 10.076], [4.792, 1.023, 5.058], [9.035, 2.899, 6.823], [2.996, 6.699, 8.512], [10.399, 5.571, 0.895], [5.488, 6.581, 8.518], [10.071, 9.862, 4.026], [5.815, 2.984, 8.579], [2.19, 10.041, 1.729], [4.258, 4.249, 2.102], [4.909, 2.312, 0.496], [5.095, 0.523, 9.049], [4.386, 6.636, 3.032], [0.615, 1.69, 2.371], [2.621, 2.617, 5.304], [2.082, 4.6, 7.046], [6.512, 5.551, 1.63], [9.605, 4.601, 9.007], [0.506, 6.508, 8.018], [2.028, 10.267, 8.799], [7.856, 9.734, 5.44], [2.023, 1.588, 0.217], [10.24, 3.0, 0.302], [1.659, 7.507, 0.183], [3.264, 2.241, 8.698], [1.986, 5.997, 2.366], [6.168, 2.598, 2.876], [0.638, 1.945, 8.286], [4.331, 6.133, 0.322], [2.313, 0.051, 4.656], [9.164, 5.486, 6.508], [0.334, 3.987, 5.122], [8.145, 4.042, 4.562], [2.365, 7.731, 4.464], [8.736, 3.144, 2.297], [1.636, 4.643, 9.625], [8.844, 0.844, 1.123], [6.532, 10.041, 0.509], [6.967, 7.397, 6.389], [10.182, 0.74, 6.09], [8.88, 7.601, 4.531], [2.778, 5.114, 4.637], [4.429, 8.617, 9.869]], "Si": [[0.148, 4.436, 10.232], [9.768, 2.095, 1.535], [1.942, 1.358, 9.089], [3.291, 1.32, 4.525], [2.857, 6.425, 3.679], [9.361, 8.572, 3.22], [4.693, 2.715, 2.078], [4.928, 5.701, 1.8], [4.257, 6.992, 9.478], [7.706, 2.761, 3.541], [1.952, 4.061, 5.515], [1.829, 5.584, 8.296], [8.534, 9.516, 8.479], [9.078, 0.303, 4.955], [9.75, 1.553, 7.492], [8.181, 9.841, 0.875], [4.745, 2.108, 9.369], [2.085, 1.158, 1.79], [9.422, 5.997, 8.062], [8.322, 8.217, 5.963], [6.859, 7.35, 8.038], [9.326, 4.081, 5.755], [0.937, 6.832, 1.424], [5.742, 9.661, 9.629]], "Sr": [[7.033, 4.588, 9.847], [1.365, 9.053, 6.645], [6.489, 1.299, 6.849], [8.621, 5.798, 2.691], [6.111, 10.309, 3.394]]}}, "structure_relaxed_by_dft": {"cubic_cell_side_angstrom": 10.5, "positions_angstrom": {"Mg": [[1.585, 9.205, 3.396], [2.311, 9.229, 10.43]], "N": [[6.799, 9.027, 8.483], [3.451, 1.735, 2.747], [9.316, 8.577, 7.258], [8.053, 6.51, 8.791], [8.555, 0.702, 8.253], [8.044, 8.984, 2.315], [0.1, 7.799, 2.461], [8.057, 1.373, 4.272]], "O": [[8.949, 9.212, 10.07], [4.781, 1.034, 5.067], [9.034, 2.887, 6.81], [3.017, 6.643, 8.517], [10.395, 5.567, 0.894], [5.504, 6.605, 8.529], [10.085, 9.845, 4.038], [5.793, 2.991, 8.582], [2.207, 10.037, 1.725], [4.265, 4.268, 2.134], [4.908, 2.354, 0.497], [5.086, 0.525, 9.076], [4.381, 6.663, 3.037], [0.612, 1.639, 2.362], [2.616, 2.619, 5.319], [2.046, 4.594, 7.048], [6.523, 5.562, 1.663], [9.595, 4.576, 9.017], [0.499, 6.492, 8.062], [2.009, 10.27, 8.797], [7.832, 9.751, 5.421], [2.017, 1.579, 0.212], [10.263, 2.976, 0.304], [1.68, 7.496, 0.196], [3.266, 2.231, 8.69], [1.991, 5.995, 2.369], [6.183, 2.621, 2.867], [0.642, 1.94, 8.266], [4.371, 6.143, 0.339], [2.307, 0.07, 4.636], [9.183, 5.465, 6.516], [0.335, 3.989, 5.098], [8.145, 4.043, 4.549], [2.359, 7.746, 4.453], [8.744, 3.139, 2.276], [1.629, 4.628, 9.635], [8.856, 0.815, 1.11], [6.536, 10.026, 0.505], [6.969, 7.405, 6.377], [10.177, 0.729, 6.097], [8.875, 7.605, 4.527], [2.787, 5.124, 4.64], [4.409, 8.618, 9.859]], "Si": [[0.14, 4.426, 10.242], [9.77, 2.064, 1.533], [1.94, 1.36, 9.08], [3.288, 1.333, 4.53], [2.846, 6.433, 3.682], [9.376, 8.575, 3.21], [4.694, 2.734, 2.084], [4.938, 5.712, 1.828], [4.264, 6.987, 9.486], [7.72, 2.762, 3.518], [1.949, 4.067, 5.511], [1.819, 5.567, 8.311], [8.542, 9.537, 8.48], [9.083, 0.293, 4.953], [9.742, 1.545, 7.493], [8.182, 9.813, 0.873], [4.739, 2.111, 9.376], [2.095, 1.149, 1.781], [9.422, 5.97, 8.071], [8.316, 8.239, 5.954], [6.869, 7.361, 8.027], [9.336, 4.067, 5.744], [0.944, 6.82, 1.422], [5.74, 9.655, 9.623]], "Sr": [[7.021, 4.586, 9.858], [1.329, 9.115, 6.61], [6.469, 1.359, 6.842], [8.613, 5.822, 2.705], [6.11, 10.25, 3.435]]}}, "run_times": ["a learned potential's quench at 7 K/ps in LAMMPS, 4 melts to a run, 4 runs (398 to 401 atoms): 4,617 to 4,761 s each on 4 vCPUs (AMD EPYC).", "a learned potential's quench of 6 small cells in LAMMPS (77 atoms): 247 s on 4 vCPUs (AMD EPYC).", "r²SCAN relaxation, 6 runs (77 to 82 atoms): 56 to 73 s each on 16 vCPUs (Intel Xeon).", "r²SCAN single point, 6 runs (77 to 82 atoms): 7 to 16 s each on 16 vCPUs (AMD EPYC, Intel Xeon).", "HSE06 single point, 6 runs (77 to 82 atoms): 19 to 63 s each on 16 vCPUs (Intel Xeon)."]}